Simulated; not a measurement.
{"series": "Single impacts of Ar on bare amorphous Al₂O₃, along the normal, aimed at a point 0.1 Å from the highest atom, which is O", "what_changes": "the impact's energy", "about": "These values are gathered from the members' own records, and the series may have further members that aren't given here. A pair of members is compared in the methods that have both. The methods disagree on it if two put it in opposite orders, each by more than any stated margin, and it's otherwise too close to tell if one is within that margin. Signs are counted likewise. A percentage is null where the mean size is within the margin. Agreement between methods doesn't show that they're right.", "quantities": [{"quantity": "the share of its energy that the projectile takes away, in %", "methods_and_checks": ["Each value is from one trajectory of a neutral atom into a slab at rest, by Born–Oppenheimer dynamics in VASP in the functional that is named. It hasn't been checked against measurements. The periodic cells are small, which can change what leaves and the damage. Such cells were tested against much larger ones with Ar, on a learned potential. Where either cell lost an atom off its top, both lost as many in about 70%. The counts of broken bonds differed by 28% of their mean. Bonds are judged by distance."], "members": [{"member": "15 eV", "note": "In r²SCAN: The Ar is reflected, and keeps 0.15 eV (1.0% of its energy). Nothing else leaves within 376 fs. Once relaxed, atoms of the slab that have moved by over 1 Å: 1 Al and 3 O (the deepest began 2.6 Å beneath the host's top). The furthest move is 2.74 Å. Bonds between its remaining atoms that are broken: 3 Al–O. New ones: 6 Al–O (1.79 to 2.06 Å). Its own record lists a doubt.", "r²SCAN": 1.0}, {"member": "25 eV", "note": "In r²SCAN: The Ar is reflected, and keeps 0.64 eV (2.6% of its energy). Nothing else leaves within 372 fs. Once relaxed, atoms of the slab that have moved by over 1 Å: 1 Al and 3 O (the deepest began 2.6 Å beneath the host's top), of which 2 took a like atom's place. The furthest move is 2.60 Å. Bonds between its remaining atoms that are broken: 4 Al–O. New ones: 9 Al–O (1.77 to 2.20 Å). Its own record lists a doubt.", "r²SCAN": 2.6}, {"member": "35 eV", "note": "In r²SCAN: The Ar is reflected, and keeps 0.74 eV (2.1% of its energy). Nothing else leaves within 388 fs. Once relaxed, atoms of the slab that have moved by over 1 Å: 2 O (the deepest began 2.6 Å beneath the host's top). The furthest move is 3.71 Å. Bonds between its remaining atoms that are broken: 5 Al–O. New ones: 7 Al–O (1.74 to 2.08 Å). Its own record lists a doubt.", "r²SCAN": 2.1}, {"member": "50 eV", "note": "In r²SCAN: The Ar is reflected, and keeps 2.09 eV (4.2% of its energy). Nothing else leaves within 285 fs. Once relaxed, atoms of the slab that have moved by over 1 Å: 1 Al and 2 O (the deepest began 6.5 Å beneath the host's top). The furthest move is 6.51 Å. Bonds between its remaining atoms that are broken: 7 Al–O. New ones: 9 Al–O (1.76 to 2.20 Å). Its own record lists a doubt.", "r²SCAN": 4.2}]}, {"quantity": "the projectile's greatest depth beneath the host's highest atom, in Å", "methods_and_checks": ["Each value is from one trajectory of a neutral atom into a slab at rest, by Born–Oppenheimer dynamics in VASP in the functional that is named. It hasn't been checked against measurements."], "members": [{"member": "15 eV", "note": "Its own record lists a doubt.", "r²SCAN": -0.46}, {"member": "25 eV", "note": "Its own record lists a doubt.", "r²SCAN": 0.07}, {"member": "35 eV", "note": "Its own record lists a doubt.", "r²SCAN": 0.56}, {"member": "50 eV", "note": "Its own record lists a doubt.", "r²SCAN": 1.26}]}, {"quantity": "the greatest kinetic energy of any of the slab's atoms, in eV", "methods_and_checks": ["Each value is from one trajectory of a neutral atom into a slab at rest, by Born–Oppenheimer dynamics in VASP in the functional that is named. It hasn't been checked against measurements."], "members": [{"member": "15 eV", "note": "Its own record lists a doubt.", "r²SCAN": 7.44}, {"member": "25 eV", "note": "Its own record lists a doubt.", "r²SCAN": 13.08}, {"member": "35 eV", "note": "Its own record lists a doubt.", "r²SCAN": 18.09}, {"member": "50 eV", "note": "Its own record lists a doubt.", "r²SCAN": 25.39}]}, {"quantity": "the potential energy at the step with the greatest force on the projectile, in eV", "methods_and_checks": ["Single points in VASP on structures from one r²SCAN trajectory for each member, counted from the slab at rest and the projectile far away. All the methods share those structures, and what an impact leaves is partly chance, so their agreement doesn't make a jump between members a trend. No such energy has been checked against a measurement."], "members": [{"member": "15 eV", "note": "Its own record lists a doubt.", "r²SCAN": 5.46, "r²SCAN+rVV10": 5.37, "PBEsol": 5.13, "RPBE": 5.79, "HSE06": 5.45}, {"member": "25 eV", "note": "Its own record lists a doubt.", "r²SCAN": 9.14, "r²SCAN+rVV10": 9.02, "PBEsol": 8.58, "RPBE": 9.46}, {"member": "35 eV", "note": "Its own record lists a doubt.", "r²SCAN": 12.53, "r²SCAN+rVV10": 12.39, "PBEsol": 11.72, "RPBE": 12.8}, {"member": "50 eV", "note": "Its own record lists a doubt.", "r²SCAN": 17.71, "r²SCAN+rVV10": 17.54, "PBEsol": 16.64, "RPBE": 18.02}], "agreement": {"margin": 0.2, "all methods": {"on_each_member's_sign": {"agree": 4, "disagree": 0}, "on_each_pair's_order": {"agree": 6, "disagree": 0}}, "r²SCAN+rVV10 against r²SCAN": {"on_each_member's_sign": {"agree": 4, "disagree": 0}, "on_each_pair's_order": {"agree": 6, "disagree": 0}, "mean_difference": -0.13, "mean_absolute_difference_as_percent_of_the_mean_size": 1.2, "mean_absolute_difference_in_changes_between_members_as_percent_of_their_mean_size": 0.6}, "PBEsol against r²SCAN": {"on_each_member's_sign": {"agree": 4, "disagree": 0}, "on_each_pair's_order": {"agree": 6, "disagree": 0}, "mean_difference": -0.692, "mean_absolute_difference_as_percent_of_the_mean_size": 6.2, "mean_absolute_difference_in_changes_between_members_as_percent_of_their_mean_size": 6.2}, "RPBE against r²SCAN": {"on_each_member's_sign": {"agree": 4, "disagree": 0}, "on_each_pair's_order": {"agree": 6, "disagree": 0}, "mean_difference": 0.308, "mean_absolute_difference_as_percent_of_the_mean_size": 2.7, "mean_absolute_difference_in_changes_between_members_as_percent_of_their_mean_size": 0.5}}}, {"quantity": "the lasting energy of the relaxed slab and of all that left it, in eV", "methods_and_checks": ["Single points in VASP on structures from one r²SCAN trajectory for each member, counted from the slab at rest and the projectile far away. All the methods share those structures, and what an impact leaves is partly chance, so their agreement doesn't make a jump between members a trend. No such energy has been checked against a measurement. The periodic cells are small, which can change what leaves and the damage. Such cells were tested against much larger ones with Ar, on a learned potential. Where either cell lost an atom off its top, both lost as many in about 70%. The counts of broken bonds differed by 28% of their mean. Bonds are judged by distance."], "members": [{"member": "15 eV", "note": "Its own record lists a doubt.", "r²SCAN": 1.88, "r²SCAN+rVV10": 1.82, "PBEsol": 1.65, "RPBE": 1.95}, {"member": "25 eV", "note": "Its own record lists a doubt.", "r²SCAN": 0.69, "r²SCAN+rVV10": 0.62, "PBEsol": 0.34, "RPBE": 0.8}, {"member": "35 eV", "note": "Its own record lists a doubt.", "r²SCAN": 1.79, "r²SCAN+rVV10": 1.75, "PBEsol": 1.59, "RPBE": 1.81}, {"member": "50 eV", "note": "Its own record lists a doubt.", "r²SCAN": 4.85, "r²SCAN+rVV10": 4.79, "PBEsol": 4.46, "RPBE": 4.85}], "agreement": {"margin": 0.3, "all methods": {"on_each_member's_sign": {"agree": 4, "disagree": 0}, "on_each_pair's_order": {"agree": 5, "disagree": 0, "too_close_to_tell": 1}}, "r²SCAN+rVV10 against r²SCAN": {"on_each_member's_sign": {"agree": 4, "disagree": 0}, "on_each_pair's_order": {"agree": 5, "disagree": 0, "too_close_to_tell": 1}, "mean_difference": -0.0575, "mean_absolute_difference_as_percent_of_the_mean_size": 2.5, "mean_absolute_difference_in_changes_between_members_as_percent_of_their_mean_size": 0.7}, "PBEsol against r²SCAN": {"on_each_member's_sign": {"agree": 4, "disagree": 0}, "on_each_pair's_order": {"agree": 5, "disagree": 0, "too_close_to_tell": 1}, "mean_difference": -0.292, "mean_absolute_difference_as_percent_of_the_mean_size": 12.7, "mean_absolute_difference_in_changes_between_members_as_percent_of_their_mean_size": 5.5}, "RPBE against r²SCAN": {"on_each_member's_sign": {"agree": 4, "disagree": 0}, "on_each_pair's_order": {"agree": 5, "disagree": 0, "too_close_to_tell": 1}, "mean_difference": 0.05, "mean_absolute_difference_as_percent_of_the_mean_size": 2.2, "mean_absolute_difference_in_changes_between_members_as_percent_of_their_mean_size": 3.0}}}]}